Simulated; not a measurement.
{"formula": "Sr3AgSbO6", "space_group": "R-3c", "property": "effective masses", "method": {"name": "r²SCAN without spin–orbit coupling or phonons, as the bare bands' conductivity masses, averaged over each edge's carriers at 300 K", "program": "The DFT code and BoltzTraP2 26.3.1", "known_error": "We have no test on bands as narrow as its holes', whose masses depend strongly on the functional, and whose real carriers often hop as small polarons, while in our tests the electrons' masses of 12 semiconductors were 8% off HSE06's."}, "notes": ["A carrier's mass is the harmonic mean over directions.", "The distance to the next band is the least at one k-point, among the states within 0.1 eV of the edge.", "Spin–orbit coupling on its heavy atoms can change the masses markedly.", "Coordinates of k are in the reciprocal axes of the conventional cell.", "The remaining notes are on the crystal's structure and ground state.", "r²SCAN puts Cu's and Ag's filled d levels too high, so such a compound's gap is typically 0.8 to 1.5 eV too narrow, and can close."], "values": {"electron_mass_mₑ": 0.39, "electron_masses_by_direction_mₑ": {"in the ab plane": 0.42, "along c": 0.35}, "electron_density_of_states_mass_mₑ": 0.39, "effective_density_of_conduction_states_at_300_K_per_cm3": 6.1e+18, "conduction_bottom_at": "Γ", "distance_to_the_next_conduction_band_eV": 1.89, "hole_mass_mₑ": 4.6, "hole_masses_by_direction_mₑ": {"in the ab plane": 7.9, "along c": 2.5}, "hole_density_of_states_mass_mₑ": 13, "effective_density_of_valence_states_at_300_K_per_cm3": 1.2e+21, "valence_top_at": "zone-boundary point k = (0, 0.5, 1)", "distance_to_the_next_valence_band_eV": 0.0}, "structure": {"cell": {"a": 9.722, "c": 11.971}, "sites": [["Ag", "6a", 0, 0, 0.25], ["Sr", "18e", 0.348, 0, 0.25], ["Sb", "6b", 0, 0, 0], ["O", "36f", 0.0246, 0.1811, 0.4048]], "relaxed_in": "r²SCAN", "starting_structure": "a guess, made by putting other elements into another crystal's structure, and relaxing or resizing it with learned potentials"}, "ground_state": {"method": "r²SCAN", "program": "dft", "energy_above_hull_meV_per_atom": 0, "magnetic_order": "none"}, "run_times": {"this_property": ["r²SCAN single point with band energies, 5 runs (22 atoms, 32 k-points): from 9 s (bands at 28 k-points) to 35 s (bands at 320 k-points) on 16 vCPUs (AMD EPYC), summing to 1.8 min.", "r²SCAN single point with band energies (22 atoms, 32 k-points, bands at 18 k-points): 14 s on 4 vCPUs (AMD EPYC).", "BoltzTraP2, band interpolation and Boltzmann transport (22 atoms, 5 bands, 342 irreducible k-points): 11 s on 4 vCPUs (AMD EPYC).", "Together these used 30 vCPU-minutes."]}}